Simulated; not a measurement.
{"material": "P6₃/mmc WSe₂(0001) on P-1 Ca₂V₂O₇(001)", "family": "junctions of semiconductors and insulators", "design": {"substrate": "Ca2V2O7", "film": "WSe2", "fit": 1}, "method": "One abrupt interface between two stoichiometric slabs in vacuum, at 0 K, with the film strained to the substrate. Indices are on the axes of each space group's standard setting. Each crystal was relaxed beforehand in r²SCAN+rVV10 in VASP. The learned potential PET-MAD ranked its faces and endings, and with D3 chose the arrangement, and but for magnetic metals and some other magnets set the film's thinning and inner displacements and each slab's far face, which DFT holds as they are. r²SCAN+rVV10 in our DFT code (PAW, 480 eV, dipole correction) relaxed up to 6 Å on each side of the interface, and the same atoms of each slab alone, for up to three pairs of endings. The values are those of the pair with the highest work of separation less the cost of its two cuts, which is the potential's less what the bare slabs gain in DFT. Band edges are those of the unstrained bulk crystals in HSE06, plus any spin–orbit shift from r²SCAN in VASP, lined up by the atoms' potentials in each slab's middle, and followed to the interface along any field there.", "check_against_measurements": {"summary": "The valence offsets were compared with published measurements on 103 pairs, whatever face was measured, and the conduction offsets on 40, many of them derived from measured gaps. They were 0.91 and 0.93 eV off (root mean square). Half of the valence offsets were within 0.38 eV, but 19 missed by over 1 eV, and the worst by 3.9 eV. Sorted afterwards, those with a face that is said to be made neutral by a partly filled plane, or with a warning of a field, did no better than predicting no change, and those with a gap of over 6 eV were about 1.2 eV off. The work and the dipole are unchecked. About a fifth of the library was added after this comparison: most of its magnets, ordered alloys and semimetals, every crystal of over 24 atoms, and those with Pr, Nd or a noble gas.", "properties": {"valence offset": {"bar": "missed, with a mean error in a change of 0.92 eV, against a bar of 0.35 and 1.76 for predicting no change", "least_change_taken_as_resolved": "0.95 eV"}, "conduction offset": {"bar": "missed, with a mean error in a change of 0.70 eV, against a bar of 0.35 and 1.42 for predicting no change", "least_change_taken_as_resolved": "0.95 eV"}}}, "warnings": ["Nothing tests how far the two crystals would react in time, or whether this interface could be grown. Other faces, endings or oxygen contents can give very different values."], "substrate": {"formula": "Ca2V2O7", "space_group": "P-1", "lattice_lengths_A": [6.649, 6.915, 6.995], "face": "(001)", "cells_in_the_ending": 1, "outer_planes_before_relaxing": "O, CaO₂ at 0.5 Å, CaVO at 1.1 Å, VO at 1.8 Å", "on_the_relaxed_bare_face": "each element's outermost atom lies at a depth of 0.0 Å for O, 0.8 Å for Ca and 1.2 Å for V", "hse06_gap_eV": 4.51, "r2scan_rvv10_gap_without_spin_orbit_coupling_eV": 3.19, "spin_orbit_coupling_included": false, "bare_ionisation_energy_eV": 7.8, "bare_electron_affinity_eV": 3.29}, "film": {"formula": "WSe2", "space_group": "P6_3/mmc", "lattice_lengths_A": [3.299, 3.299, 13.083], "face": "(0001)", "cells_in_the_ending": 1, "outer_planes_before_relaxing": "Se, W at 1.7 Å", "on_the_relaxed_bare_face": "each element's outermost atom lies at a depth of 0.0 Å for Se and 1.7 Å for W", "note": "The lattice lengths are the unstrained crystal's, and the bare levels the strained film's.", "hse06_gap_eV": 1.42, "r2scan_rvv10_gap_without_spin_orbit_coupling_eV": 1.12, "spin_orbit_coupling_included": true, "bare_ionisation_energy_eV": 5.03, "bare_electron_affinity_eV": 3.61}, "fit": "10 cells of WSe₂(0001) on 2 of Ca₂V₂O₇(001), with [1-210] along [100], in 91.3 Å² and 252 atoms; the film is strained by +0.8% and −3.9% in the plane and +1.2% along its normal", "values": {"valence_offset_eV": 2.68, "conduction_offset_eV": -0.41, "work_of_separation_J_per_m2": 0.35, "shortest_distance_across_A": 2.89, "interface_dipole_eV": -0.09, "alignment": "straddling (type I), with the lower conduction edge in WSe₂ and the higher valence edge in WSe₂"}, "standard_errors": {}, "definitions": {"valence_offset_eV": "The film's valence edge less the substrate's.", "conduction_offset_eV": "The film's conduction edge less the substrate's.", "work_of_separation_J_per_m2": "The energy to part the interface into two relaxed slabs, with the film still strained.", "shortest_distance_across_A": "The shortest distance between an atom of the substrate and one of the film.", "interface_dipole_eV": "How far joining raises the film's levels against the substrate's, from where a common vacuum level puts them."}, "search": ["the learned potential PET-MAD, with D3's dispersion, relaxed 32 placings of 2 pairs of endings, and has a work of separation of 0.38 J/m² for this one", "Ca₂V₂O₇ ends, before relaxing and in one cell of its face, in O, CaO₂ at 0.5 Å, CaVO at 1.1 Å, VO at 1.8 Å", "WSe₂ ends, before relaxing and in one cell of its face, in Se, W at 1.7 Å"], "other_endings": ["in the same DFT with Ca₂V₂O₇ ending in O, O₂ at 1.3 Å, V at 1.8 Å, CaVO at 2.4 Å (the cut goes through a plane of VO₂, and leaves it partly filled, with O), which ranks 0.18 J/m² behind: valence offset +3.85 eV, conduction offset +0.76 eV, dipole −0.39 eV and work of separation 0.23 J/m², with a bare ionisation energy of 9.27 eV for Ca₂V₂O₇ and Se–O nearest across (its joined cell's furthest atom, of O, moved 1.17 Å; less sure, for charge in r²SCAN's own bands)"], "bonding": "shortest distance across 2.89 Å (Se–O, the film's atom first); contacts within 1.17 times their covalent radii and 0.7 Å of both atoms' shortest: Se–Ca 2.2 per nm² at 3.25–3.31 Å", "structure": {"cell_A": [[6.649, 0.0, 0.0], [1.676, 13.729, 0.0], [0.0, 0.0, 57.6]], "symbols": "O O Ca O O Ca V V O O O O O O V V Ca O O Ca O O O O Ca O O Ca V V O O O O O O V V Ca O O Ca O O O O Ca O O Ca V V O O O O O O V V Ca O O Ca O O O O Ca O O Ca V V O O O O O O V V Ca O O Ca O O O O Ca O O Ca V V O O O O O O V V Ca O O Ca O O O O Ca O O Ca V V O O O O O O V V Ca O O Ca O O Se W Se Se W Se Se W Se Se W Se Se W Se Se W Se Se W Se Se W Se Se W Se Se W Se Se W Se Se W Se Se W Se Se W Se Se W Se Se W Se Se W Se Se W Se Se W Se Se W Se Se W Se Se W Se Se W Se Se W Se Se W Se Se W Se Se W Se Se W Se Se W Se Se W Se Se W Se Se W Se Se W Se Se W Se Se W Se Se W Se Se W Se Se W Se Se W Se Se W Se", "substrate_atoms": 132, "positions_from_the_learned_potential_A": [[3.57, 1.61, 6.97], [5.01, 3.96, 7.58], [4.53, 6.26, 7.81], [0.52, 1.82, 7.5], [6.79, 6.25, 7.75], [0.67, 4.02, 8.15], [4.08, 2.63, 8.16], [6.72, 0.67, 8.55], [2.49, 6.53, 8.78], [2.72, 3.26, 9.0], [5.07, 1.52, 9.18], [4.55, 5.77, 10.07], [6.8, 4.03, 10.35], [0.49, 0.94, 10.41], [2.81, 6.79, 10.61], [5.51, 4.82, 11.14], [2.18, 3.29, 11.3], [2.94, 1.1, 11.32], [2.34, 5.62, 11.68], [5.21, 1.32, 11.68], [4.55, 3.62, 11.91], [6.15, 5.85, 12.3], [0.36, 1.45, 13.27], [1.94, 3.68, 13.67], [1.3, 5.97, 13.86], [4.13, 1.68, 13.86], [3.56, 6.17, 14.27], [4.34, 4.0, 14.27], [0.98, 2.48, 14.47], [3.64, 0.54, 14.96], [6.01, 6.37, 15.11], [6.35, 3.24, 15.29], [1.98, 1.53, 15.54], [1.45, 5.66, 16.32], [3.73, 3.95, 16.57], [4.06, 0.82, 16.75], [6.43, 6.65, 16.9], [2.44, 4.71, 17.39], [5.74, 3.19, 17.59], [6.51, 1.02, 17.59], [5.94, 5.51, 18.0], [2.12, 1.22, 18.0], [1.49, 3.51, 18.19], [3.07, 5.74, 18.58], [3.93, 1.34, 19.56], [5.52, 3.57, 19.95], [4.87, 5.87, 20.15], [1.08, 1.57, 20.18], [7.14, 6.1, 20.56], [1.26, 3.92, 20.53], [4.56, 2.37, 20.72], [0.58, 0.42, 21.25], [2.93, 6.27, 21.45], [3.27, 3.16, 21.52], [5.52, 1.41, 21.81], [5.0, 5.63, 22.63], [0.69, 3.89, 22.81], [0.94, 0.69, 23.09], [3.36, 6.52, 23.29], [6.0, 4.57, 23.63], [2.74, 3.13, 23.72], [3.3, 0.9, 24.12], [2.9, 5.35, 24.34], [5.55, 0.98, 24.07], [5.06, 3.27, 24.29], [6.57, 5.61, 24.8], [4.41, 8.48, 6.97], [5.84, 10.83, 7.58], [5.37, 13.13, 7.81], [1.36, 8.68, 7.5], [7.63, 13.11, 7.75], [1.5, 10.89, 8.15], [4.92, 9.5, 8.16], [7.56, 7.53, 8.55], [3.33, 13.39, 8.78], [3.56, 10.13, 9.0], [5.9, 8.39, 9.18], [5.39, 12.64, 10.07], [7.63, 10.89, 10.35], [1.33, 7.8, 10.41], [3.65, 13.66, 10.61], [6.35, 11.68, 11.14], [3.02, 10.15, 11.3], [3.78, 7.97, 11.32], [3.18, 12.49, 11.68], [6.04, 8.19, 11.68], [5.38, 10.48, 11.91], [6.98, 12.72, 12.3], [1.2, 8.31, 13.27], [2.78, 10.54, 13.67], [2.14, 12.83, 13.86], [4.97, 8.55, 13.86], [4.4, 13.04, 14.27], [5.18, 10.87, 14.27], [1.82, 9.34, 14.47], [4.48, 7.4, 14.96], [6.85, 13.23, 15.11], [7.18, 10.11, 15.29], [2.82, 8.4, 15.54], [2.28, 12.52, 16.32], [4.56, 10.81, 16.57], [4.9, 7.69, 16.75], [7.27, 13.52, 16.9], [3.28, 11.58, 17.39], [6.57, 10.05, 17.59], [7.35, 7.88, 17.59], [6.78, 12.37, 18.0], [2.96, 8.09, 18.0], [2.32, 10.38, 18.19], [3.9, 12.61, 18.58], [4.77, 8.2, 19.56], [6.35, 10.44, 19.96], [5.68, 12.74, 20.16], [1.91, 8.45, 20.18], [7.95, 12.97, 20.54], [2.09, 10.79, 20.54], [5.4, 9.23, 20.73], [1.44, 7.29, 21.26], [3.73, 13.11, 21.46], [4.1, 10.0, 21.52], [6.37, 8.28, 21.81], [5.79, 12.5, 22.63], [1.5, 10.78, 22.83], [1.83, 7.6, 23.09], [4.16, 13.37, 23.3], [6.78, 11.43, 23.64], [3.53, 9.96, 23.71], [4.19, 7.75, 24.12], [3.69, 12.21, 24.34], [6.44, 7.86, 24.07], [5.85, 10.13, 24.27], [7.29, 12.48, 24.83], [4.99, 2.53, 50.63], [4.99, 0.68, 48.95], [4.99, 2.53, 47.27], [4.99, 0.71, 43.94], [4.99, 2.55, 42.25], [4.99, 0.71, 40.56], [4.99, 2.55, 37.31], [4.99, 0.7, 35.63], [4.99, 2.55, 33.94], [5.02, 0.51, 30.6], [5.02, 2.36, 28.93], [5.03, 0.51, 27.26], [4.99, 8.02, 50.63], [4.99, 6.17, 48.95], [4.99, 8.02, 47.27], [5.0, 6.2, 43.94], [5.0, 8.04, 42.25], [5.0, 6.2, 40.56], [5.0, 8.04, 37.31], [5.0, 6.19, 35.63], [5.0, 8.04, 33.94], [5.02, 6.0, 30.62], [5.02, 7.84, 28.94], [5.01, 6.0, 27.27], [6.65, 5.28, 50.63], [6.65, 3.43, 48.95], [6.65, 5.28, 47.27], [6.66, 3.45, 43.94], [6.66, 5.3, 42.25], [6.66, 3.45, 40.56], [6.66, 5.29, 37.31], [6.65, 3.45, 35.63], [6.66, 5.3, 33.94], [6.68, 3.25, 30.61], [6.68, 5.11, 28.94], [6.68, 3.27, 27.25], [1.66, 2.53, 50.63], [1.66, 0.68, 48.95], [1.66, 2.53, 47.27], [1.67, 0.71, 43.94], [1.67, 2.55, 42.25], [1.67, 0.71, 40.56], [1.67, 2.55, 37.31], [1.67, 0.7, 35.63], [1.67, 2.55, 33.94], [1.7, 0.51, 30.61], [1.69, 2.35, 28.93], [1.7, 0.51, 27.24], [6.66, 10.77, 50.63], [6.66, 8.92, 48.95], [6.66, 10.77, 47.27], [6.66, 8.94, 43.94], [6.67, 10.79, 42.25], [6.66, 8.94, 40.56], [6.66, 10.79, 37.31], [6.66, 8.94, 35.63], [6.66, 10.79, 33.94], [6.69, 8.75, 30.62], [6.7, 10.59, 28.93], [6.7, 8.73, 27.26], [1.67, 8.02, 50.63], [1.67, 6.17, 48.95], [1.67, 8.02, 47.27], [1.67, 6.2, 43.94], [1.68, 8.04, 42.25], [1.67, 6.2, 40.56], [1.67, 8.04, 37.31], [1.67, 6.19, 35.63], [1.67, 8.04, 33.94], [1.69, 6.0, 30.63], [1.71, 7.84, 28.95], [1.7, 6.0, 27.27], [3.33, 5.28, 50.63], [3.33, 3.43, 48.95], [3.33, 5.28, 47.27], [3.33, 3.45, 43.94], [3.34, 5.3, 42.25], [3.33, 3.45, 40.56], [3.33, 5.29, 37.31], [3.33, 3.45, 35.63], [3.33, 5.3, 33.94], [3.35, 3.25, 30.61], [3.35, 5.11, 28.95], [3.35, 3.26, 27.25], [1.67, 13.51, 50.63], [1.67, 11.67, 48.95], [1.67, 13.52, 47.27], [1.68, 11.69, 43.94], [1.68, 13.54, 42.25], [1.68, 11.69, 40.56], [1.68, 13.53, 37.31], [1.68, 11.69, 35.63], [1.68, 13.53, 33.94], [1.71, 11.5, 30.62], [1.72, 13.34, 28.93], [1.73, 11.48, 27.27], [3.33, 10.77, 50.63], [3.33, 8.92, 48.95], [3.33, 10.77, 47.27], [3.34, 8.94, 43.94], [3.34, 10.79, 42.25], [3.34, 8.94, 40.56], [3.34, 10.79, 37.31], [3.34, 8.94, 35.63], [3.34, 10.79, 33.94], [3.37, 8.74, 30.63], [3.39, 10.59, 28.95], [3.37, 8.75, 27.26], [5.0, 13.51, 50.63], [5.0, 11.67, 48.95], [5.0, 13.52, 47.27], [5.0, 11.69, 43.94], [5.01, 13.54, 42.25], [5.0, 11.69, 40.56], [5.0, 13.53, 37.31], [5.0, 11.69, 35.63], [5.0, 13.53, 33.94], [5.05, 11.5, 30.62], [5.03, 13.34, 28.92], [5.05, 11.49, 27.26]], "relaxed_positions_A": [[3.57, 1.61, 6.97], [5.01, 3.96, 7.58], [4.53, 6.26, 7.81], [0.52, 1.82, 7.5], [6.79, 6.25, 7.75], [0.67, 4.02, 8.15], [4.08, 2.63, 8.16], [6.72, 0.67, 8.55], [2.49, 6.53, 8.78], [2.72, 3.26, 9.0], [5.07, 1.52, 9.18], [4.55, 5.77, 10.07], [6.8, 4.03, 10.35], [0.49, 0.94, 10.41], [2.81, 6.79, 10.61], [5.51, 4.82, 11.14], [2.18, 3.29, 11.3], [2.94, 1.1, 11.32], [2.34, 5.62, 11.68], [5.21, 1.32, 11.68], [4.55, 3.62, 11.91], [6.15, 5.85, 12.3], [0.36, 1.45, 13.27], [1.94, 3.68, 13.67], [1.3, 5.97, 13.86], [4.13, 1.68, 13.86], [3.56, 6.17, 14.27], [4.34, 4.0, 14.27], [0.98, 2.48, 14.47], [3.64, 0.54, 14.96], [6.01, 6.37, 15.11], [6.35, 3.24, 15.29], [1.98, 1.53, 15.54], [1.45, 5.66, 16.32], [3.73, 3.95, 16.57], [4.06, 0.82, 16.75], [6.43, 6.65, 16.9], [2.44, 4.71, 17.39], [5.74, 3.19, 17.59], [6.51, 1.02, 17.59], [5.94, 5.51, 18.0], [2.12, 1.22, 18.0], [1.49, 3.51, 18.19], [3.07, 5.74, 18.58], [3.93, 1.34, 19.56], [5.53, 3.57, 19.94], [4.87, 5.87, 20.16], [1.07, 1.57, 20.18], [7.14, 6.1, 20.55], [1.26, 3.92, 20.54], [4.56, 2.37, 20.72], [0.58, 0.41, 21.25], [2.93, 6.25, 21.44], [3.28, 3.16, 21.52], [5.52, 1.42, 21.81], [5.0, 5.61, 22.6], [0.7, 3.89, 22.8], [0.94, 0.68, 23.07], [3.38, 6.52, 23.27], [6.01, 4.57, 23.63], [2.74, 3.15, 23.74], [3.32, 0.92, 24.05], [2.93, 5.37, 24.33], [5.58, 1.0, 24.1], [5.07, 3.27, 24.28], [6.57, 5.61, 24.79], [4.41, 8.48, 6.97], [5.84, 10.83, 7.58], [5.37, 13.13, 7.81], [1.36, 8.68, 7.5], [7.63, 13.11, 7.75], [1.5, 10.89, 8.15], [4.92, 9.5, 8.16], [7.56, 7.53, 8.55], [3.33, 13.39, 8.78], [3.56, 10.13, 9.0], [5.9, 8.39, 9.18], [5.39, 12.64, 10.07], [7.63, 10.89, 10.35], [1.33, 7.8, 10.41], [3.65, 13.66, 10.61], [6.35, 11.68, 11.14], [3.02, 10.15, 11.3], [3.78, 7.97, 11.32], [3.18, 12.49, 11.68], [6.04, 8.19, 11.68], [5.38, 10.48, 11.91], [6.98, 12.72, 12.3], [1.2, 8.31, 13.27], [2.78, 10.54, 13.67], [2.14, 12.83, 13.86], [4.97, 8.55, 13.86], [4.4, 13.04, 14.27], [5.18, 10.87, 14.27], [1.82, 9.34, 14.47], [4.48, 7.4, 14.96], [6.85, 13.23, 15.11], [7.18, 10.11, 15.29], [2.82, 8.4, 15.54], [2.28, 12.52, 16.32], [4.56, 10.81, 16.57], [4.9, 7.69, 16.75], [7.27, 13.52, 16.9], [3.28, 11.58, 17.39], [6.57, 10.05, 17.59], [7.35, 7.88, 17.59], [6.78, 12.37, 18.0], [2.96, 8.09, 18.0], [2.32, 10.38, 18.19], [3.9, 12.61, 18.58], [4.77, 8.2, 19.56], [6.36, 10.44, 19.95], [5.69, 12.73, 20.16], [1.91, 8.44, 20.18], [7.95, 12.96, 20.54], [2.1, 10.8, 20.54], [5.4, 9.23, 20.73], [1.44, 7.28, 21.26], [3.73, 13.09, 21.43], [4.11, 10.0, 21.52], [6.37, 8.28, 21.81], [5.8, 12.48, 22.59], [1.52, 10.78, 22.82], [1.82, 7.58, 23.08], [4.18, 13.37, 23.27], [6.8, 11.44, 23.62], [3.55, 9.98, 23.73], [4.2, 7.77, 24.06], [3.72, 12.23, 24.33], [6.45, 7.87, 24.1], [5.87, 10.14, 24.26], [7.3, 12.49, 24.8], [5.03, 2.39, 50.58], [5.03, 0.54, 48.9], [5.03, 2.39, 47.22], [5.03, 0.57, 43.89], [5.04, 2.41, 42.2], [5.03, 0.57, 40.52], [5.03, 2.41, 37.26], [5.03, 0.56, 35.58], [5.03, 2.41, 33.89], [5.04, 0.53, 30.62], [5.04, 2.38, 28.95], [5.04, 0.53, 27.27], [5.03, 7.88, 50.58], [5.03, 6.04, 48.9], [5.03, 7.89, 47.22], [5.04, 6.06, 43.89], [5.04, 7.9, 42.2], [5.04, 6.06, 40.52], [5.04, 7.9, 37.26], [5.04, 6.06, 35.58], [5.04, 7.9, 33.89], [5.04, 6.01, 30.65], [5.04, 7.86, 28.96], [5.02, 6.01, 27.28], [6.69, 5.14, 50.58], [6.69, 3.29, 48.9], [6.69, 5.14, 47.22], [6.7, 3.31, 43.89], [6.7, 5.16, 42.2], [6.7, 3.31, 40.52], [6.7, 5.16, 37.26], [6.7, 3.31, 35.58], [6.7, 5.16, 33.89], [6.7, 3.27, 30.63], [6.7, 5.12, 28.95], [6.7, 3.28, 27.26], [1.7, 2.39, 50.58], [1.7, 0.54, 48.9], [1.7, 2.39, 47.22], [1.71, 0.57, 43.89], [1.71, 2.41, 42.2], [1.71, 0.57, 40.52], [1.71, 2.41, 37.26], [1.71, 0.56, 35.58], [1.71, 2.41, 33.89], [1.71, 0.52, 30.63], [1.71, 2.37, 28.95], [1.71, 0.53, 27.25], [6.7, 10.63, 50.58], [6.7, 8.78, 48.9], [6.7, 10.63, 47.22], [6.7, 8.8, 43.89], [6.71, 10.65, 42.2], [6.7, 8.8, 40.52], [6.7, 10.65, 37.26], [6.7, 8.8, 35.58], [6.7, 10.65, 33.89], [6.7, 8.76, 30.64], [6.71, 10.61, 28.95], [6.71, 8.75, 27.28], [1.71, 7.88, 50.58], [1.71, 6.04, 48.9], [1.71, 7.89, 47.22], [1.71, 6.06, 43.89], [1.72, 7.9, 42.2], [1.71, 6.06, 40.52], [1.71, 7.9, 37.26], [1.71, 6.06, 35.58], [1.71, 7.9, 33.89], [1.71, 6.01, 30.65], [1.72, 7.86, 28.97], [1.72, 6.02, 27.28], [3.37, 5.14, 50.58], [3.37, 3.29, 48.9], [3.37, 5.14, 47.22], [3.37, 3.31, 43.89], [3.38, 5.16, 42.2], [3.37, 3.31, 40.52], [3.37, 5.16, 37.26], [3.37, 3.31, 35.58], [3.37, 5.16, 33.89], [3.37, 3.26, 30.64], [3.37, 5.12, 28.96], [3.36, 3.28, 27.27], [1.71, 13.37, 50.58], [1.71, 11.53, 48.9], [1.72, 13.38, 47.22], [1.72, 11.55, 43.89], [1.72, 13.4, 42.2], [1.72, 11.55, 40.52], [1.72, 13.39, 37.26], [1.72, 11.55, 35.58], [1.72, 13.39, 33.89], [1.73, 11.51, 30.64], [1.73, 13.35, 28.94], [1.75, 11.49, 27.28], [3.37, 10.63, 50.58], [3.37, 8.78, 48.9], [3.37, 10.63, 47.22], [3.38, 8.8, 43.89], [3.38, 10.65, 42.2], [3.38, 8.8, 40.52], [3.38, 10.65, 37.26], [3.38, 8.8, 35.58], [3.38, 10.65, 33.89], [3.39, 8.76, 30.65], [3.4, 10.61, 28.97], [3.38, 8.77, 27.28], [5.04, 13.37, 50.58], [5.04, 11.53, 48.9], [5.04, 13.38, 47.22], [5.04, 11.55, 43.89], [5.05, 13.4, 42.2], [5.04, 11.55, 40.52], [5.04, 13.39, 37.26], [5.04, 11.55, 35.58], [5.04, 13.39, 33.89], [5.06, 11.52, 30.64], [5.04, 13.35, 28.94], [5.06, 11.5, 27.26]], "largest_force_eV_per_A": 0.014}, "run_times": ["structure search with the learned potential PET-MAD and D3 (252 atoms): 350 s on 16 vCPUs (Intel Xeon).", "r²SCAN+rVV10 potentials and edges of a bulk crystal in our DFT code, 2 runs (6 to 22 atoms): 6 to 8 s each on 16 vCPUs (AMD EPYC).", "HSE06 band edges of a bulk crystal in our DFT code (22 atoms): 12 s on 60 vCPUs (AMD EPYC).", "HSE06 band edges of a bulk crystal in our DFT code (6 atoms): 15 s on 16 vCPUs (AMD EPYC).", "r²SCAN+rVV10 relaxation of a slab in our DFT code, 2 runs (252 atoms): 1,875 to 2,531 s each on 60 vCPUs (Intel Xeon).", "r²SCAN+rVV10 single point of a slab in our DFT code, 2 runs (252 atoms): 593 to 798 s each on 60 vCPUs (Intel Xeon).", "r²SCAN+rVV10 relaxation of a slab in our DFT code, 3 runs (120 to 132 atoms): 192 to 244 s each on 16 vCPUs (AMD EPYC, Intel Xeon).", "r²SCAN+rVV10 single point of a slab in our DFT code, 3 runs (120 to 132 atoms): 87 to 165 s each on 16 vCPUs (AMD EPYC)."]}